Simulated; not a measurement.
{"formula": "Mg4IrPt3", "space_group": "P4/mmm", "property": "plasma frequency and Fermi velocity", "method": {"name": "r²SCAN", "program": "The DFT code and BoltzTraP2 26.3.1", "known_error": "In our tests on 28 metals, its plasma frequencies missed the measured ones by 13% in the median and were mostly too high, most of all in the magnets Fe and FeSn, at 1.7 and 2.6 times the measured."}, "notes": ["BoltzTraP2 interpolated the bands from 1024 irreducible k-points. The sums over the Fermi surface are at 300 K, without spin–orbit coupling. The plasma frequency is Drude's, unscreened. All electrons are taken to have one mean free path λ, which isn't calculated. Correlations that make electrons heavier are left out."], "structure": {"cell": {"a": 4.401, "c": 6.256}, "sites": [["Mg", "4i", 0, 0.5, 0.2462], ["Ir", "1a", 0, 0, 0], ["Pt", "1b", 0, 0, 0.5], ["Pt", "1c", 0.5, 0.5, 0], ["Pt", "1d", 0.5, 0.5, 0.5]], "relaxed_in": "r²SCAN", "starting_structure": "a guess, made by putting other elements into another crystal's structure, and relaxing or resizing it with learned potentials"}, "values": {"plasma_frequency_eV": 5.74, "rms_fermi_velocity_1e5_m_per_s": 10.2, "resistivity_times_mean_free_path_1e-16_ohm_m2": 16.2, "lowest_plasma_frequency_eV": 5.42, "highest_plasma_frequency_eV": 5.89, "resistivity_times_mean_free_path_along_best_axis_1e-16_ohm_m2": 15.5, "resistivity_times_mean_free_path_along_worst_axis_1e-16_ohm_m2": 18.0}, "ground_state": {"method": "r²SCAN", "program": "dft", "energy_above_hull_meV_per_atom": 14, "magnetic_order": "none"}, "notes_on_the_results": {"notes": ["The plasma frequency is 5.89 eV in the ab plane and 5.42 along c, with a root mean square of 5.74. On their own k-mesh, these sums have 0.18 states per eV and atom at the Fermi level.", "The resistivity times λ is 15.5 × 10⁻¹⁶ Ω m² in the ab plane and 18.0 along c, with a harmonic mean of 16.2."]}, "run_times": {"this_property": ["r²SCAN single point with band energies, 2 runs (8 atoms, 392 k-points): 15 s (bands at 75 k-points) and 15 s (bands at 168 k-points) on 4 vCPUs (AMD EPYC).", "r²SCAN single point with band energies, 5 runs (8 atoms, 392 k-points): from 7 s (bands at 320 k-points) to 14 s (bands at 1,024 k-points) on 16 vCPUs (AMD EPYC), summing to 48 s.", "BoltzTraP2, band interpolation and Boltzmann transport, 4 runs (8 atoms, 6 bands): from 11 s (168 irreducible k-points) to 17 s (1,024 irreducible k-points) on 4 vCPUs (Intel Xeon), summing to 53 s.", "Together these used 18 vCPU-minutes."]}}